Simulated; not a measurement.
{"formula": "Y3Ir4Sn4", "space_group": "Immm", "property": "plasma frequency and Fermi velocity", "method": {"name": "r²SCAN", "program": "The DFT code and BoltzTraP2 26.3.1", "known_error": "In our tests on 28 metals, its plasma frequencies missed the measured ones by 13% in the median and were mostly too high, most of all in the magnets Fe and FeSn, at 1.7 and 2.6 times the measured."}, "notes": ["BoltzTraP2 interpolated the bands from 438 irreducible k-points. The sums over the Fermi surface are at 300 K, without spin–orbit coupling. The plasma frequency is Drude's, unscreened. All electrons are taken to have one mean free path λ, which isn't calculated. Correlations that make electrons heavier are left out."], "values": {"plasma_frequency_eV": 3.23, "rms_fermi_velocity_1e5_m_per_s": 4.12, "resistivity_times_mean_free_path_1e-16_ohm_m2": 21.3, "lowest_plasma_frequency_eV": 2.27, "highest_plasma_frequency_eV": 4.3, "resistivity_times_mean_free_path_along_best_axis_1e-16_ohm_m2": 12.2, "resistivity_times_mean_free_path_along_worst_axis_1e-16_ohm_m2": 47.1}, "structure": {"cell": {"a": 3.861, "b": 4.58, "c": 26.906}, "sites": [["Y", "2a", 0, 0, 0], ["Y", "4j", 0.5, 0, 0.3546], ["Ir", "4i", 0, 0, 0.2565], ["Ir", "4j", 0.5, 0, 0.0958], ["Sn", "4i", 0, 0, 0.4478], ["Sn", "4j", 0.5, 0, 0.1921]], "relaxed_in": "r²SCAN", "starting_structure": "a guess, made by putting other elements into a known structure and scaling its cell"}, "ground_state": {"method": "r²SCAN", "program": "dft", "energy_above_hull_meV_per_atom": 196, "magnetic_order": "none"}, "notes_on_the_results": {"notes": ["The plasma frequency is 4.30 eV along a, 2.76 along b and 2.27 along c, with a root mean square of 3.23. On their own k-mesh, these sums have 0.51 states per eV and atom at the Fermi level.", "The resistivity times λ is 12.2 × 10⁻¹⁶ Ω m² along a, 26.5 along b and 47.1 along c, with a harmonic mean of 21.3."]}, "run_times": {"this_property": ["r²SCAN single point with band energies, 5 runs (11 atoms, 200 k-points): from 14 s (bands at 70 k-points) to 22 s (bands at 320 k-points) on 16 vCPUs, summing to 91 s.", "BoltzTraP2, band interpolation and Boltzmann transport, 3 runs (11 atoms, 9 bands): from 3 s (70 irreducible k-points) to 5 s (438 irreducible k-points) on 4 vCPUs (AMD EPYC), summing to 12 s.", "Together these used 25 vCPU-minutes."]}}